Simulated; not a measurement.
{"material": "P4₂/nmc Nb₄O₅(100) on F-43m GaP(110)", "family": "metals on semiconductors and insulators", "design": {"substrate": "GaP", "film": "Nb4O5", "fit": 1}, "method": "One abrupt interface between two stoichiometric slabs in vacuum, at 0 K, with the film strained to the substrate. Indices are on the axes of each space group's standard setting. Each crystal was relaxed beforehand in r²SCAN+rVV10 in VASP. The learned potential PET-MAD ranked its faces and endings, and with D3 chose the arrangement, and but for magnetic metals and some other magnets set the film's thinning and inner displacements and each slab's far face, which DFT holds as they are. r²SCAN+rVV10 in our DFT code (PAW, 480 eV, dipole correction) relaxed up to 6 Å on each side of the interface, and the same atoms of each slab alone, for up to three pairs of endings. The values are those of the pair with the highest work of separation less the cost of its two cuts, which is the potential's less what the bare slabs gain in DFT. Band edges are those of the unstrained bulk crystals in HSE06, plus any spin–orbit shift from r²SCAN in VASP, lined up by the atoms' potentials in each slab's middle, and followed to the interface along any field there.", "check_against_measurements": {"summary": "The barriers were compared with published measurements on 249 pairs, whatever face was measured and with a pair's two barriers related by its measured gap, and were 0.45 eV off for electrons and 0.53 for holes (root mean square), with the largest misses on wide gaps. Their differences between two substrates under one metal beat predicting none, though for electrons only narrowly without the gaps of over 5 eV, but those between two metals on one substrate didn't: they were 0.44 eV off against 0.38, though 70% of those measured at 0.2 eV or more had the right sign. The works were compared with those of 62 pairs, mostly from liquid drops on ceramics or glass and then raised by 28% (the median by which the solid metals' calculated surface energies exceed their liquids' measured surface tensions), and were 0.76 J/m² too high on average, most of all on nitrides, SiC and diamond, and their differences were worse than predicting none (1.04 against 0.54 J/m²). The dipole is unchecked. Where two metals' barriers were calculated to differ by 0.65 eV or more, the measured difference was typically a third of that, so a ranking of metals is the calculation's, and may not hold in real contacts. The 25 electron barriers that were calculated at 0.6 eV or less, with 1.5 eV or more for holes, were 0.5 eV too low on average. About a fifth of the library was added after this comparison: most of its magnets, ordered alloys and semimetals, every crystal of over 24 atoms, and those with Pr, Nd or a noble gas. Eleven electron barriers with those metals, seven of them Cr's, were then 0.77 eV off, or 0.43 without Cr on BN, which was 2.2 eV too low. Three more were stopped unfinished.", "properties": {"electron barrier": {"bar": "missed, with an error in a change of substrate of 0.63 eV, against a bar of 0.40 and 1.31 for predicting no change", "least_change_taken_as_resolved": "0.65 eV"}, "hole barrier": {"bar": "missed, with an error in a change of substrate of 0.80 eV, against a bar of 0.40 and 1.71 for predicting no change", "least_change_taken_as_resolved": "0.8 eV"}}, "failed": {"a barrier's change between two metals on one substrate": "an error of 0.44 eV, against a bar of 0.40 and 0.38 for predicting no change", "work of separation": "an error in a change of 1.04 J/m², against a bar of 0.45 and 0.54 for predicting no change"}}, "known_limit": "Against measurements of liquid metals on crystals with a gap, this method's works of separation did worse than predicting no change. They are those of ideal, clean faces, and can be many times the measured ones, above all on diamond, SiC and nitrides. Our DFT code often warns that a k-mesh, which is shifted off Γ, lacks the crystal's symmetry. For 107 bulk crystals with that warning, the HSE06 gaps were within 0.1 eV of VASP's. Its effect on the slabs is untested.", "warnings": ["Nothing tests how far the two crystals would react in time, or whether this interface could be grown. Other faces, endings or oxygen contents can give very different values."], "caution": "Some of these results are doubtful; see the notes after them.", "substrate": {"formula": "GaP", "space_group": "F-43m", "lattice_lengths_A": [5.434, 5.434, 5.434], "face": "(110)", "cells_in_the_ending": 1, "outer_planes_before_relaxing": "GaP, GaP at 1.9 Å", "on_the_relaxed_bare_face": "each element's outermost atom lies at a depth of 0.0 Å for P and 0.6 Å for Ga", "hse06_gap_eV": 2.21, "r2scan_rvv10_gap_without_spin_orbit_coupling_eV": 1.79, "spin_orbit_coupling_included": true, "bare_ionisation_energy_eV": 5.75, "bare_electron_affinity_eV": 3.53}, "film": {"formula": "Nb4O5", "space_group": "P4_2/nmc", "lattice_lengths_A": [6.645, 6.645, 4.8], "face": "(100)", "cells_in_the_ending": 1, "outer_planes_before_relaxing": "Nb₂O, NbO₂ at 1.4 Å, NbO₂ at 1.9 Å", "on_the_relaxed_bare_face": "each element's outermost atom lies at a depth of 0.0 Å for O and 1.1 Å for Nb", "note": "The lattice lengths are the unstrained crystal's, and the bare levels the strained film's.", "bare_work_function_eV": 4.26}, "fit": "2 cells of Nb₄O₅(100) on 3 of GaP(110), with [010] along [1-1-2], in 62.6 Å² and 132 atoms; the film is strained by +0.2% and −1.9% in the plane and +1.0% along its normal", "values": {"electron_barrier_eV": 1.14, "hole_barrier_eV": 1.07, "work_of_separation_J_per_m2": 2.04, "shortest_distance_across_A": 1.93, "interface_dipole_eV": -0.41}, "standard_errors": {}, "definitions": {"electron_barrier_eV": "The substrate's conduction edge less the Fermi level.", "hole_barrier_eV": "The Fermi level less the substrate's valence edge.", "work_of_separation_J_per_m2": "The energy to part the interface into two relaxed slabs, with the film still strained.", "shortest_distance_across_A": "The shortest distance between an atom of the substrate and one of the film.", "interface_dipole_eV": "How far joining raises the film's levels against the substrate's, from where a common vacuum level puts them."}, "search": ["the learned potential PET-MAD, with D3's dispersion, relaxed 48 placings of 3 pairs of endings, and has a work of separation of 2.07 J/m² for this one", "GaP ends, before relaxing and in one cell of its face, in GaP, GaP at 1.9 Å", "Nb₄O₅ ends, before relaxing and in one cell of its face, in Nb₂O, NbO₂ at 1.4 Å, NbO₂ at 1.9 Å"], "other_endings": ["in the same DFT with Nb₄O₅ ending in NbO₂, Nb₂O at 1.4 Å, NbO₂ at 2.8 Å, which ranks 0.80 J/m² behind: electron barrier 1.23 eV, hole barrier 0.99 eV, dipole −0.65 eV and work of separation 1.26 J/m², with a bare work function of 4.11 eV for Nb₄O₅ and O–Ga nearest across (its joined cell's furthest atom, of O, moved 2.26 Å; less sure, for a rearranged joined cell)", "in the same DFT with Nb₄O₅ ending in NbO₂, NbO₂ at 0.6 Å, Nb₂O at 2.0 Å, which ranks 1.12 J/m² behind: electron barrier 1.50 eV, hole barrier 0.71 eV, dipole −1.80 eV and work of separation 0.95 J/m², with a bare work function of 3.23 eV for Nb₄O₅ and O–Ga nearest across (its joined cell's furthest atom, of Ga, moved 0.62 Å)"], "bonding": "shortest distance across 1.93 Å (O–Ga, the film's atom first); contacts within 1.17 times their covalent radii and 0.7 Å of both atoms' shortest: O–Ga 1.6 per nm² at 1.93 Å, Nb–P 11.2 per nm² at 2.41–2.96 Å, Nb–Ga 12.8 per nm² at 2.62–3.32 Å", "structure": {"cell_A": [[3.843, 5.434, 0.0], [-7.685, 5.434, 0.0], [0.0, 0.0, 44.8]], "symbols": "Ga P Ga P Ga P Ga P Ga P Ga P Ga P Ga P Ga P Ga P Ga P Ga P Ga P Ga P Ga P Ga P Ga P Ga P Ga P Ga P Ga P Ga P Ga P Ga P Ga P Ga P Ga P Ga P Ga P Ga P Nb O O O O Nb Nb Nb O Nb O O O O Nb Nb Nb O Nb O O O O Nb Nb Nb O Nb O O O O Nb Nb Nb O Nb O O O O Nb Nb Nb O Nb O O O O Nb Nb Nb O Nb O O O O Nb Nb Nb O Nb O O O O Nb Nb Nb O", "substrate_atoms": 60, "positions_from_the_learned_potential_A": [[-1.93, 7.77, 7.41], [-3.85, 6.64, 6.81], [-3.84, 5.44, 8.86], [-5.77, 4.08, 8.95], [-1.92, 8.14, 10.88], [-3.84, 6.77, 10.84], [-3.84, 5.43, 12.77], [-1.92, 9.51, 12.77], [-1.92, 8.15, 14.7], [-3.84, 6.79, 14.7], [-3.84, 5.43, 16.62], [-1.92, 9.51, 16.62], [-1.92, 8.15, 18.54], [-3.84, 6.79, 18.54], [-3.83, 5.39, 20.4], [-5.8, 4.13, 20.35], [-1.96, 8.07, 22.07], [-3.85, 6.71, 22.33], [-3.56, 5.17, 24.07], [-2.03, 9.47, 23.97], [-5.77, 7.77, 7.41], [-0.01, 1.2, 6.81], [-0.0, 0.0, 8.86], [1.92, 4.08, 8.95], [-5.76, 8.14, 10.88], [-0.0, 1.34, 10.84], [0.0, 0.0, 12.77], [1.92, 4.08, 12.77], [1.92, 2.72, 14.7], [0.0, 1.36, 14.7], [0.0, 0.0, 16.62], [1.92, 4.08, 16.62], [1.92, 2.72, 18.54], [0.0, 1.36, 18.54], [3.8, 5.45, 20.48], [1.92, 4.04, 20.54], [-5.77, 8.09, 22.48], [-0.02, 1.32, 22.44], [3.72, 5.51, 24.49], [2.33, 3.66, 24.58], [-1.93, 2.34, 7.41], [-0.01, 6.64, 6.81], [-0.0, 5.44, 8.86], [-1.92, 4.08, 8.95], [-1.92, 2.7, 10.88], [-0.0, 6.77, 10.84], [0.0, 5.43, 12.77], [-1.92, 4.08, 12.77], [-1.92, 2.72, 14.7], [0.0, 6.79, 14.7], [0.0, 5.43, 16.62], [-1.92, 4.08, 16.62], [-1.92, 2.72, 18.54], [-0.0, 6.79, 18.54], [0.02, 5.43, 20.5], [-1.89, 4.09, 20.43], [-1.84, 2.8, 22.36], [0.02, 6.92, 22.41], [-0.52, 7.3, 24.75], [-1.61, 4.02, 24.33], [3.25, 4.95, 37.67], [-0.92, 5.71, 37.99], [-2.71, 3.18, 37.99], [1.29, 4.65, 37.46], [-0.97, 1.46, 37.46], [0.98, 2.47, 37.36], [-1.73, 2.74, 36.12], [-0.17, 4.94, 36.12], [0.17, 7.12, 36.01], [0.96, 2.49, 34.73], [1.25, 4.6, 34.64], [-0.93, 1.51, 34.64], [-0.93, 5.57, 34.17], [-2.58, 3.24, 34.17], [3.2, 4.98, 34.03], [-1.76, 2.0, 32.73], [0.52, 5.21, 32.73], [0.16, 3.05, 32.73], [3.22, 4.97, 31.36], [-0.95, 5.57, 31.3], [-2.58, 3.26, 31.3], [1.25, 4.63, 30.81], [-0.95, 1.5, 30.83], [0.94, 2.52, 30.78], [-1.78, 2.72, 29.4], [-0.2, 4.97, 29.37], [0.08, 7.16, 29.33], [0.95, 2.49, 28.07], [1.28, 4.59, 27.96], [-0.95, 1.44, 28.01], [-0.93, 5.49, 27.42], [-2.59, 3.21, 27.48], [3.2, 4.97, 27.25], [-1.71, 2.07, 26.07], [0.54, 4.98, 25.99], [0.01, 3.05, 26.34], [-0.6, 7.66, 37.67], [-4.76, 8.43, 37.99], [-6.55, 5.9, 37.99], [-2.55, 7.37, 37.46], [-4.81, 4.17, 37.46], [-2.87, 5.19, 37.36], [-5.57, 5.46, 36.12], [-4.01, 7.66, 36.12], [-3.67, 9.84, 36.01], [-2.88, 5.21, 34.73], [-2.59, 7.31, 34.64], [-4.77, 4.22, 34.64], [-4.77, 8.29, 34.17], [-6.42, 5.95, 34.17], [-0.64, 7.7, 34.03], [-5.6, 4.72, 32.73], [-3.33, 7.92, 32.73], [-3.68, 5.77, 32.73], [-0.62, 7.69, 31.36], [-4.79, 8.29, 31.3], [-6.43, 5.98, 31.3], [-2.59, 7.35, 30.79], [-4.78, 4.23, 30.83], [-2.9, 5.23, 30.75], [-5.64, 5.47, 29.42], [-4.04, 7.71, 29.35], [-3.79, 9.9, 29.29], [-2.89, 5.2, 28.04], [-2.6, 7.28, 27.88], [-4.75, 4.16, 28.07], [-4.77, 8.28, 27.42], [-6.44, 5.96, 27.52], [-0.61, 7.6, 27.33], [-5.52, 4.72, 26.24], [-3.29, 8.0, 25.93], [-3.87, 5.92, 25.84]], "relaxed_positions_A": [[-1.93, 7.77, 7.41], [-3.85, 6.64, 6.81], [-3.84, 5.44, 8.86], [-5.77, 4.08, 8.95], [-1.92, 8.14, 10.88], [-3.84, 6.77, 10.84], [-3.84, 5.43, 12.77], [-1.92, 9.51, 12.77], [-1.92, 8.15, 14.7], [-3.84, 6.79, 14.7], [-3.84, 5.43, 16.62], [-1.92, 9.51, 16.62], [-1.92, 8.15, 18.54], [-3.84, 6.79, 18.54], [-3.83, 5.4, 20.42], [-5.8, 4.14, 20.33], [-1.92, 8.07, 22.05], [-3.83, 6.72, 22.36], [-3.52, 5.15, 24.09], [-1.97, 9.38, 23.99], [-5.77, 7.77, 7.41], [-0.01, 1.2, 6.81], [-0.0, 0.0, 8.86], [1.92, 4.08, 8.95], [-5.76, 8.14, 10.88], [-0.0, 1.34, 10.84], [0.0, 0.0, 12.77], [1.92, 4.08, 12.77], [1.92, 2.72, 14.7], [0.0, 1.36, 14.7], [0.0, 0.0, 16.62], [1.92, 4.08, 16.62], [1.92, 2.72, 18.54], [0.0, 1.36, 18.54], [3.81, 5.47, 20.5], [1.92, 4.05, 20.54], [-5.75, 8.11, 22.52], [0.01, 1.32, 22.48], [3.84, 5.47, 24.51], [2.37, 3.68, 24.66], [-1.93, 2.34, 7.41], [-0.01, 6.64, 6.81], [-0.0, 5.44, 8.86], [-1.92, 4.08, 8.95], [-1.92, 2.7, 10.88], [-0.0, 6.77, 10.84], [0.0, 5.43, 12.77], [-1.92, 4.08, 12.77], [-1.92, 2.72, 14.7], [0.0, 6.79, 14.7], [0.0, 5.43, 16.62], [-1.92, 4.08, 16.62], [-1.92, 2.72, 18.54], [0.0, 6.79, 18.54], [0.02, 5.44, 20.51], [-1.9, 4.08, 20.44], [-1.84, 2.76, 22.37], [0.02, 6.88, 22.43], [-0.55, 7.22, 24.77], [-1.58, 3.98, 24.33], [3.25, 4.84, 37.65], [-0.91, 5.61, 37.98], [-2.7, 3.08, 37.97], [1.3, 4.55, 37.45], [-0.96, 1.35, 37.45], [0.99, 2.37, 37.35], [-1.72, 2.63, 36.11], [-0.16, 4.83, 36.11], [0.18, 7.02, 36.0], [0.97, 2.38, 34.72], [1.26, 4.49, 34.63], [-0.92, 1.4, 34.63], [-0.92, 5.47, 34.16], [-2.57, 3.13, 34.16], [3.21, 4.87, 34.02], [-1.75, 1.9, 32.72], [0.52, 5.1, 32.72], [0.17, 2.95, 32.72], [3.23, 4.86, 31.35], [-0.94, 5.47, 31.29], [-2.57, 3.15, 31.29], [1.27, 4.52, 30.79], [-0.93, 1.39, 30.81], [0.95, 2.41, 30.75], [-1.74, 2.61, 29.38], [-0.18, 4.83, 29.36], [0.11, 7.03, 29.32], [0.95, 2.37, 27.99], [1.28, 4.49, 27.89], [-0.96, 1.32, 27.94], [-0.95, 5.39, 27.44], [-2.57, 3.11, 27.5], [3.24, 4.81, 27.25], [-1.78, 1.98, 26.05], [0.47, 4.95, 25.97], [0.03, 2.94, 26.28], [-0.59, 7.56, 37.65], [-4.75, 8.32, 37.98], [-6.54, 5.79, 37.97], [-2.54, 7.26, 37.45], [-4.8, 4.07, 37.45], [-2.86, 5.09, 37.35], [-5.56, 5.35, 36.11], [-4.0, 7.55, 36.11], [-3.66, 9.73, 36.0], [-2.87, 5.1, 34.72], [-2.58, 7.21, 34.63], [-4.76, 4.12, 34.63], [-4.76, 8.19, 34.16], [-6.41, 5.85, 34.16], [-0.63, 7.59, 34.02], [-5.59, 4.62, 32.72], [-3.32, 7.82, 32.72], [-3.67, 5.66, 32.72], [-0.62, 7.58, 31.35], [-4.78, 8.18, 31.29], [-6.42, 5.87, 31.29], [-2.57, 7.23, 30.78], [-4.77, 4.12, 30.81], [-2.89, 5.13, 30.73], [-5.62, 5.36, 29.41], [-4.03, 7.58, 29.34], [-3.78, 9.8, 29.25], [-2.89, 5.11, 28.02], [-2.59, 7.19, 27.86], [-4.76, 4.01, 28.1], [-4.78, 8.14, 27.41], [-6.42, 5.84, 27.5], [-0.59, 7.48, 27.38], [-5.43, 4.6, 26.28], [-3.27, 7.96, 25.93], [-3.78, 5.82, 25.89]], "largest_force_eV_per_A": 0.062}, "notes_on_the_results": {"warnings": ["The joined cell has rearranged, moving an atom of Ga in GaP by 1.9 Å, and another search could end elsewhere.", "Alone, the slab of Nb₄O₅ has rearranged, moving an atom of O by 1.3 Å. Its bare levels are that slab's, and the work is measured against it."]}, "run_times": ["structure search with the learned potential PET-MAD and D3 (132 atoms): 285 s on 16 vCPUs (Intel Xeon).", "r²SCAN+rVV10 potentials and edges of a bulk crystal in our DFT code (2 atoms): 3 s on 16 vCPUs (AMD EPYC).", "HSE06 band edges of a bulk crystal in our DFT code (2 atoms): 8 s on 16 vCPUs (Intel Xeon).", "r²SCAN+rVV10 relaxation of a slab in our DFT code, 7 runs (60 to 132 atoms): 32 to 762 s each on 16 vCPUs (Intel Xeon).", "r²SCAN+rVV10 single point of a slab in our DFT code, 7 runs (60 to 132 atoms): 73 to 499 s each on 16 vCPUs (Intel Xeon)."]}